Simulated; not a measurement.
{"formula": "Ba3WO6", "space_group": "P1", "property": "effective masses", "method": {"name": "r²SCAN without spin–orbit coupling or phonons, as the bare bands' conductivity masses, averaged over each edge's carriers at 300 K", "program": "The DFT code and BoltzTraP2 26.3.1", "known_error": "We have no test on bands as narrow as its holes', whose masses depend strongly on the functional, and whose real carriers often hop as small polarons, while in our tests the electrons' masses of 12 semiconductors were 8% off HSE06's."}, "notes": ["A carrier's mass is the harmonic mean over directions.", "The distance to the next band is the least at one k-point, among the states within 0.1 eV of the edge.", "A density-of-states mass gives the effective density of states at 300 K, and can lie under the conductivity mass where a band isn't parabolic.", "Spin–orbit coupling on its heavy atoms can change the masses markedly.", "Values are capped at 50 mₑ. A heavier mass is only rough, and the interpolation's noise can make it far too light.", "Coordinates of k are in the reciprocal axes of the conventional cell.", "The remaining notes are on the crystal's structure and ground state.", "In a wide-gap oxide of Ti, V, Nb, Ta, Mo or W, the gap in r²SCAN is typically 0 to 15% below the measured edge of absorption, by our tests."], "caution": "The crystal's structure or ground state is in some doubt; see the notes after the results.", "values": {"electron_mass_mₑ": 2.6, "electron_masses_by_direction_mₑ": {"at 4° from [10−1]": 1.7, "at 19° from the normal to the ac plane": 2.5, "at 11° from [111]": 6.1}, "electron_density_of_states_mass_mₑ": 2.6, "effective_density_of_conduction_states_at_300_K_per_cm3": 1e+20, "conduction_bottom_at": "zone-boundary point k = (0, 0.5, 0)", "distance_to_the_next_conduction_band_eV": 0.04, "hole_mass_mₑ": "over 50", "hole_masses_by_direction_mₑ": {"at 21° from [10−1]": "over 50", "at 18° from b": "over 50", "at 9° from [1−11]": "over 50"}, "hole_density_of_states_mass_mₑ": 17, "effective_density_of_valence_states_at_300_K_per_cm3": 1.8e+21, "valence_top_at": "zone-boundary point k = (0, 0.5, 0.5)", "distance_to_the_next_valence_band_eV": 0.0}, "structure": {"cell": {"a": 10.686, "b": 10.559, "c": 10.661, "alpha": 79.94, "beta": 69.73, "gamma": 59.86}, "sites": [["Ba", "1a", 0, 0, 0], ["Ba", "1a", 0.0296, 0.0684, 0.6357], ["Ba", "1a", 0.1029, 0.3801, 0.3822], ["Ba", "1a", 0.0813, 0.7539, 0.5051], ["Ba", "1a", 0.2264, 0.661, 0.128], ["Ba", "1a", 0.2945, 0.2994, -0.0055], ["Ba", "1a", 0.3084, 0.0483, 0.81], ["Ba", "1a", 0.3664, 0.3555, 0.596], ["Ba", "1a", 0.3958, 0.0194, 0.4504], ["Ba", "1a", 0.4894, 0.6767, 0.337], ["Ba", "1a", 0.569, 0.7329, 0.9551], ["Ba", "1a", 0.6076, 0.0177, 0.1069], ["Ba", "1a", 0.6655, 0.3452, 0.8948], ["Ba", "1a", 0.7067, 0.3701, 0.5442], ["Ba", "1a", 0.7159, 0.71, 0.5921], ["Ba", "1a", 0.7731, 0.0389, 0.3665], ["Ba", "1a", 0.871, 0.3724, 0.1366], ["Ba", "1a", 0.9872, 0.6691, 0.8829], ["W", "1a", 0.0089, 0.3805, 0.7384], ["W", "1a", 0.177, 0.0303, 0.2446], ["W", "1a", 0.3447, 0.692, 0.7531], ["W", "1a", 0.5187, 0.3618, 0.2389], ["W", "1a", 0.6753, 0.0374, 0.7421], ["W", "1a", 0.8516, 0.6849, 0.2399], ["O", "1a", 0.033, 0.5156, 0.1476], ["O", "1a", 0.0581, 0.5204, 0.6236], ["O", "1a", 0.065, 0.9298, 0.2498], ["O", "1a", 0.1389, 0.1226, 0.0801], ["O", "1a", 0.1363, 0.8147, 0.7505], ["O", "1a", 0.1478, 0.359, 0.8271], ["O", "1a", 0.1919, 0.2226, 0.6127], ["O", "1a", 0.2158, 0.9288, 0.4145], ["O", "1a", 0.2963, 0.1258, 0.2348], ["O", "1a", 0.2848, 0.565, 0.8766], ["O", "1a", 0.2985, 0.8046, 0.9088], ["O", "1a", 0.3332, 0.518, 0.34], ["O", "1a", 0.3624, 0.8604, 0.1622], ["O", "1a", 0.3938, 0.5908, 0.5966], ["O", "1a", 0.4011, 0.8369, 0.6435], ["O", "1a", 0.4351, 0.3504, 0.1133], ["O", "1a", 0.4799, 0.2185, 0.3518], ["O", "1a", 0.5251, 0.0176, 0.9004], ["O", "1a", 0.5544, 0.5818, 0.7536], ["O", "1a", 0.5665, 0.5065, 0.1211], ["O", "1a", 0.5676, 0.0328, 0.6286], ["O", "1a", 0.6294, 0.3649, 0.3471], ["O", "1a", 0.553, 0.2485, 0.7533], ["O", "1a", 0.6745, 0.8529, 0.3381], ["O", "1a", 0.7185, 0.2029, 0.1367], ["O", "1a", 0.7408, 0.693, 0.1264], ["O", "1a", 0.7979, 0.8282, 0.7284], ["O", "1a", 0.7842, 0.5577, 0.3631], ["O", "1a", 0.7775, 0.0487, 0.8555], ["O", "1a", 0.8417, 0.5115, 0.8651], ["O", "1a", 0.8212, 1.0582, 0.5821], ["O", "1a", 0.8975, 0.3856, 0.6283], ["O", "1a", 0.9126, 0.8127, 0.1137], ["O", "1a", 0.9561, 0.6863, 0.3565], ["O", "1a", 1.001, 0.194, 0.3489], ["O", "1a", 0.9832, 0.2189, 0.8408]], "relaxed_in": "r²SCAN", "starting_structure": "a guess, made by putting other elements into another crystal's structure, and relaxing or resizing it with learned potentials"}, "ground_state": {"method": "r²SCAN", "program": "dft", "energy_above_hull_meV_per_atom": 0, "magnetic_order": "none"}, "notes_on_the_results": {"notes": ["Holes, whose edge lies at the zone-boundary point k = (0, 0.5, 0.5): 60 mₑ at 21° from [10−1], 96 at 18° from b and 140 at 9° from [1−11], with a harmonic mean of 88. Their density-of-states mass, with all bands and valleys, is 17.5 mₑ. At the edge's own wavevector, the next band lies 0.04 eV lower. Among the states within 0.1 eV of the edge, that vertical distance falls to zero.", "The remaining notes are on the crystal's structure and ground state.", "The crystal's relaxation moved far from the starting structure."]}, "run_times": {"this_property": ["r²SCAN single point with band energies, 5 runs (60 atoms, 18 k-points): from 59 s (bands at 36 k-points) to 11 min (bands at 320 k-points) on 16 vCPUs (AMD EPYC), summing to 27 min.", "BoltzTraP2, band interpolation and Boltzmann transport (60 atoms, 22 bands, 299 irreducible k-points): 5 s on 4 vCPUs (Intel Xeon).", "Together these used 7.3 vCPU-hours."]}}